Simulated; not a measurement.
{"material": "Fm-3m Ca(110) on Fd-3m MgSc₂S₄(110)", "family": "metals on semiconductors and insulators", "design": {"substrate": "MgSc2S4", "film": "Ca", "fit": 1}, "method": "One abrupt interface between two stoichiometric slabs in vacuum, at 0 K, with the film strained to the substrate. Indices are on the axes of each space group's standard setting. Each crystal was relaxed beforehand in r²SCAN+rVV10 in VASP. The learned potential PET-MAD ranked its faces and endings, and with D3 chose the arrangement, and but for magnetic metals and some other magnets set the film's thinning and inner displacements and each slab's far face, which DFT holds as they are. r²SCAN+rVV10 in our DFT code (PAW, 480 eV, dipole correction) relaxed up to 6 Å on each side of the interface, and the same atoms of each slab alone, for up to three pairs of endings. The values are those of the pair with the highest work of separation less the cost of its two cuts, which is the potential's less what the bare slabs gain in DFT. Band edges are those of the unstrained bulk crystals in HSE06, plus any spin–orbit shift from r²SCAN in VASP, lined up by the atoms' potentials in each slab's middle, and followed to the interface along any field there.", "check_against_measurements": {"summary": "The barriers were compared with published measurements on 249 pairs, whatever face was measured and with a pair's two barriers related by its measured gap, and were 0.45 eV off for electrons and 0.53 for holes (root mean square), with the largest misses on wide gaps. Their differences between two substrates under one metal beat predicting none, though for electrons only narrowly without the gaps of over 5 eV, but those between two metals on one substrate didn't: they were 0.44 eV off against 0.38, though 70% of those measured at 0.2 eV or more had the right sign. The works were compared with those of 62 pairs, mostly from liquid drops on ceramics or glass and then raised by 28% (the median by which the solid metals' calculated surface energies exceed their liquids' measured surface tensions), and were 0.76 J/m² too high on average, most of all on nitrides, SiC and diamond, and their differences were worse than predicting none (1.04 against 0.54 J/m²). The dipole is unchecked. Where two metals' barriers were calculated to differ by 0.65 eV or more, the measured difference was typically a third of that, so a ranking of metals is the calculation's, and may not hold in real contacts. The 25 electron barriers that were calculated at 0.6 eV or less, with 1.5 eV or more for holes, were 0.5 eV too low on average. About a fifth of the library was added after this comparison: most of its magnets, ordered alloys and semimetals, every crystal of over 24 atoms, and those with Pr, Nd or a noble gas. Eleven electron barriers with those metals, seven of them Cr's, were then 0.77 eV off, or 0.43 without Cr on BN, which was 2.2 eV too low. Three more were stopped unfinished.", "properties": {"electron barrier": {"bar": "missed, with an error in a change of substrate of 0.63 eV, against a bar of 0.40 and 1.31 for predicting no change", "least_change_taken_as_resolved": "0.65 eV"}, "hole barrier": {"bar": "missed, with an error in a change of substrate of 0.80 eV, against a bar of 0.40 and 1.71 for predicting no change", "least_change_taken_as_resolved": "0.8 eV"}}, "failed": {"a barrier's change between two metals on one substrate": "an error of 0.44 eV, against a bar of 0.40 and 0.38 for predicting no change", "work of separation": "an error in a change of 1.04 J/m², against a bar of 0.45 and 0.54 for predicting no change"}}, "known_limit": "Against measurements of liquid metals on crystals with a gap, this method's works of separation did worse than predicting no change. They are those of ideal, clean faces, and can be many times the measured ones, above all on diamond, SiC and nitrides. Our DFT code often warns that a k-mesh, which is shifted off Γ, lacks the crystal's symmetry. For 107 bulk crystals with that warning, the HSE06 gaps were within 0.1 eV of VASP's. Its effect on the slabs is untested.", "warnings": ["Nothing tests how far the two crystals would react in time, or whether this interface could be grown. Other faces, endings or oxygen contents can give very different values."], "caution": "Some of these results are doubtful; see the notes after them.", "substrate": {"formula": "MgSc2S4", "space_group": "Fd-3m", "lattice_lengths_A": [10.634, 10.634, 10.634], "face": "(110)", "cells_in_the_ending": 1, "outer_planes_before_relaxing": "ScS₂, Mg₂Sc₂S₄ at 2.0 Å (the cut goes through a plane of Sc₂S₄, and leaves it partly filled, with ScS₂)", "on_the_relaxed_bare_face": "each element's outermost atom lies at a depth of 0.0 Å for S, 0.5 Å for Sc and 1.8 Å for Mg", "hse06_gap_eV": 2.61, "r2scan_rvv10_gap_without_spin_orbit_coupling_eV": 1.96, "spin_orbit_coupling_included": false, "bare_ionisation_energy_eV": 6.82, "bare_electron_affinity_eV": 4.22}, "film": {"formula": "Ca", "space_group": "Fm-3m", "lattice_lengths_A": [5.555, 5.555, 5.555], "face": "(110)", "cells_in_the_ending": 1, "outer_planes_before_relaxing": "Ca, Ca at 2.0 Å", "note": "The lattice lengths are the unstrained crystal's, and the bare levels the strained film's.", "bare_work_function_eV": 2.95}, "fit": "4 cells of Ca(110) on 1 of MgSc₂S₄(110), with [1-10] along [1-10], in 80.0 Å² and 94 atoms; the film is strained by −4.3% and −4.3% in the plane and +2.3% along its normal", "values": {"electron_barrier_eV": 0.01, "hole_barrier_eV": 2.59, "work_of_separation_J_per_m2": 1.44, "shortest_distance_across_A": 2.69, "interface_dipole_eV": -1.28}, "standard_errors": {"electron_barrier_eV": 0.2, "hole_barrier_eV": 0.2, "interface_dipole_eV": 0.2}, "definitions": {"electron_barrier_eV": "The substrate's conduction edge less the Fermi level.", "hole_barrier_eV": "The Fermi level less the substrate's valence edge.", "work_of_separation_J_per_m2": "The energy to part the interface into two relaxed slabs, with the film still strained.", "shortest_distance_across_A": "The shortest distance between an atom of the substrate and one of the film.", "interface_dipole_eV": "How far joining raises the film's levels against the substrate's, from where a common vacuum level puts them.", "standard_errors": "Rough allowances for tied endings, a field in a slab, charge in r²SCAN's bands or a semimetal's gap on the k-mesh. They aren't statistical, and leave out the method's own error."}, "search": ["the learned potential PET-MAD, with D3's dispersion, relaxed 32 placings, and has a work of separation of 1.59 J/m² for this one", "MgSc₂S₄ ends, before relaxing and in one cell of its face, in ScS₂, Mg₂Sc₂S₄ at 2.0 Å (the cut goes through a plane of Sc₂S₄, and leaves it partly filled, with ScS₂)"], "other_endings": [], "bonding": "shortest distance across 2.69 Å (Ca–S, the film's atom first); contacts within 1.17 times their covalent radii and 0.7 Å of both atoms' shortest: Ca–S 15.0 per nm² at 2.69–3.25 Å, Ca–Sc 1.3 per nm² at 3.48 Å", "structure": {"cell_A": [[7.52, 0.0, 0.0], [0.0, 10.634, 0.0], [0.0, 0.0, 43.2]], "symbols": "S Sc S Mg Mg Sc Sc S S S S S S Sc Sc S S Mg Mg Sc Sc S S S S S S Sc Sc S S Mg Mg Sc Sc S S S S S S Sc Sc S S Mg Mg Sc Sc S S S S S S Sc Sc S S Mg Mg Sc Sc S S S S S Sc S Ca Ca Ca Ca Ca Ca Ca Ca Ca Ca Ca Ca Ca Ca Ca Ca Ca Ca Ca Ca Ca Ca Ca Ca", "substrate_atoms": 70, "positions_from_the_learned_potential_A": [[3.78, 6.37, 6.72], [3.76, 4.11, 7.24], [3.76, 1.55, 7.05], [3.76, 7.93, 8.55], [7.52, 5.18, 9.12], [2.06, 1.17, 8.9], [5.46, 1.18, 8.9], [5.6, 3.83, 8.85], [5.71, 9.4, 8.8], [1.92, 3.83, 8.85], [1.8, 9.39, 8.79], [3.76, 1.48, 10.67], [0.0, 1.29, 10.45], [0.0, 9.35, 10.56], [3.76, 4.07, 10.75], [3.76, 6.58, 10.77], [7.52, 6.78, 10.81], [0.0, 2.66, 12.56], [3.76, 0.0, 12.56], [5.64, 6.65, 12.56], [1.88, 6.65, 12.56], [1.77, 9.23, 12.56], [1.99, 4.07, 12.56], [5.75, 9.23, 12.56], [5.53, 4.07, 12.56], [0.0, 6.72, 14.33], [3.76, 6.57, 14.33], [3.76, 3.99, 14.44], [0.0, 9.3, 14.44], [0.0, 1.25, 14.55], [3.76, 1.41, 14.55], [3.76, 7.98, 16.32], [0.0, 5.32, 16.32], [1.88, 1.33, 16.32], [5.64, 1.33, 16.32], [5.53, 3.91, 16.32], [5.75, 9.38, 16.32], [1.99, 3.91, 16.32], [1.77, 9.38, 16.32], [3.76, 1.41, 18.09], [0.0, 1.25, 18.09], [0.0, 9.3, 18.2], [3.76, 3.99, 18.2], [3.76, 6.57, 18.31], [0.0, 6.72, 18.31], [0.05, 2.6, 19.93], [3.74, 0.02, 20.01], [5.67, 6.7, 20.07], [1.86, 6.7, 20.06], [1.75, 9.26, 20.07], [1.96, 4.11, 20.16], [5.71, 9.25, 20.13], [5.67, 4.12, 20.2], [0.01, 6.8, 21.87], [3.79, 6.53, 22.05], [3.81, 3.94, 21.91], [7.5, 9.39, 21.91], [7.46, 1.5, 22.12], [3.94, 1.42, 22.03], [3.94, 8.53, 23.4], [7.37, 4.41, 22.37], [2.01, 1.41, 23.59], [5.65, 1.38, 23.94], [5.51, 3.99, 23.98], [6.04, 9.49, 24.09], [1.9, 3.99, 23.77], [1.85, 9.62, 23.5], [3.57, 1.28, 25.73], [3.62, 5.58, 24.62], [3.16, 7.67, 25.75], [6.91, 1.09, 36.48], [5.03, 3.75, 34.49], [6.92, 1.09, 32.53], [5.03, 3.83, 30.54], [6.97, 1.05, 28.79], [5.16, 3.42, 26.75], [6.91, 6.4, 36.48], [5.03, 9.06, 34.49], [6.92, 6.41, 32.53], [5.05, 8.99, 30.54], [6.92, 6.43, 28.43], [4.93, 9.52, 26.61], [3.15, 1.09, 36.48], [1.27, 3.75, 34.49], [3.16, 1.09, 32.53], [1.29, 3.84, 30.45], [3.13, 1.07, 28.69], [1.38, 3.31, 26.45], [3.15, 6.4, 36.48], [1.27, 9.06, 34.49], [3.16, 6.41, 32.53], [1.32, 8.97, 30.47], [3.17, 6.4, 28.23], [0.99, 9.5, 26.03]], "relaxed_positions_A": [[3.78, 6.37, 6.72], [3.76, 4.11, 7.24], [3.76, 1.55, 7.05], [3.76, 7.93, 8.55], [7.52, 5.18, 9.12], [2.06, 1.17, 8.9], [5.46, 1.18, 8.9], [5.6, 3.83, 8.85], [5.71, 9.4, 8.8], [1.92, 3.83, 8.85], [1.8, 9.39, 8.79], [3.76, 1.48, 10.67], [0.0, 1.29, 10.45], [0.0, 9.35, 10.56], [3.76, 4.07, 10.75], [3.76, 6.58, 10.77], [7.52, 6.78, 10.81], [0.0, 2.66, 12.56], [3.76, 0.0, 12.56], [5.64, 6.65, 12.56], [1.88, 6.65, 12.56], [1.77, 9.23, 12.56], [1.99, 4.07, 12.56], [5.75, 9.23, 12.56], [5.53, 4.07, 12.56], [0.0, 6.72, 14.33], [3.76, 6.57, 14.33], [3.76, 3.99, 14.44], [0.0, 9.3, 14.44], [0.0, 1.25, 14.55], [3.76, 1.41, 14.55], [3.76, 7.98, 16.32], [0.0, 5.32, 16.32], [1.88, 1.33, 16.32], [5.64, 1.33, 16.32], [5.53, 3.91, 16.32], [5.75, 9.38, 16.32], [1.99, 3.91, 16.32], [1.77, 9.38, 16.32], [3.76, 1.41, 18.09], [0.0, 1.25, 18.09], [0.0, 9.3, 18.2], [3.76, 3.99, 18.2], [3.76, 6.57, 18.31], [0.0, 6.72, 18.31], [0.04, 2.62, 19.94], [3.73, -0.0, 20.0], [5.65, 6.69, 20.08], [1.86, 6.69, 20.08], [1.75, 9.26, 20.06], [1.95, 4.11, 20.14], [5.71, 9.26, 20.1], [5.66, 4.12, 20.18], [-0.01, 6.8, 21.89], [3.79, 6.57, 22.0], [3.78, 3.94, 21.94], [7.49, 9.4, 21.91], [7.46, 1.51, 22.11], [3.91, 1.41, 21.99], [3.97, 8.57, 23.38], [7.37, 4.42, 22.43], [2.02, 1.42, 23.58], [5.61, 1.39, 23.87], [5.49, 3.99, 23.99], [6.06, 9.52, 24.09], [1.89, 3.98, 23.79], [1.85, 9.61, 23.48], [3.5, 1.26, 25.76], [3.62, 5.65, 24.48], [3.28, 7.69, 25.74], [6.92, 1.1, 36.56], [5.04, 3.76, 34.57], [6.93, 1.1, 32.61], [5.05, 3.85, 30.58], [7.02, 1.05, 28.89], [5.16, 3.36, 26.71], [6.92, 6.41, 36.56], [5.04, 9.07, 34.57], [6.93, 6.42, 32.61], [5.05, 8.99, 30.6], [6.92, 6.46, 28.43], [4.99, 9.59, 26.62], [3.16, 1.1, 36.56], [1.28, 3.76, 34.57], [3.17, 1.1, 32.61], [1.31, 3.88, 30.5], [3.18, 1.08, 28.76], [1.4, 3.31, 26.43], [3.16, 6.41, 36.56], [1.28, 9.07, 34.57], [3.17, 6.42, 32.61], [1.33, 8.96, 30.53], [3.18, 6.46, 28.23], [1.12, 9.49, 26.06]], "largest_force_eV_per_A": 0.029}, "notes_on_the_results": {"warnings": ["MgSc₂S₄'s bare levels, and so the dipole, are those of its partly filled plane, and may be far from a real surface's. So may the line-up, where the crystals hardly bond.", "The Fermi level has reached r²SCAN's own conduction band, whose carriers hold it back, so the barriers are less sure. The edges are read just behind the relaxed atoms.", "The joined cell has rearranged, moving an atom of Sc in MgSc₂S₄ by 2.1 Å, and another search could end elsewhere."]}, "run_times": ["structure search with the learned potential PET-MAD and D3 (94 atoms): 216 s on 16 vCPUs (AMD EPYC).", "r²SCAN+rVV10 potentials and edges of a bulk crystal in our DFT code (14 atoms): 10 s on 16 vCPUs (AMD EPYC).", "HSE06 band edges of a bulk crystal in our DFT code (14 atoms): 12 s on 16 vCPUs (AMD EPYC).", "r²SCAN+rVV10 relaxation of a slab in our DFT code, 2 runs (70 to 94 atoms): 49 to 362 s each on 16 vCPUs (Intel Xeon).", "r²SCAN+rVV10 single point of a slab in our DFT code, 2 runs (70 to 94 atoms): 81 to 232 s each on 16 vCPUs (Intel Xeon).", "r²SCAN+rVV10 relaxation of a slab in our DFT code (24 atoms): 81 s on 16 vCPUs (Intel Xeon).", "r²SCAN+rVV10 single point of a slab in our DFT code (24 atoms): 77 s on 16 vCPUs (Intel Xeon)."]}